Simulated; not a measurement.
{"series": "Adsorption of oxidants on bare bixbyite Y₂O₃(111)", "what_changes": "the oxidant", "about": "These values are gathered from the members' own records, and the series may have further members that aren't given here. A pair of members is compared in the methods that have both. The methods disagree on it if two put it in opposite orders, each by more than any stated margin, and it's otherwise too close to tell if one is within that margin. Signs are counted likewise. A percentage is null where the mean size is within the margin. Agreement between methods doesn't show that they're right.", "quantities": [{"quantity": "adsorption energy, in eV", "methods_and_checks": ["Plane-wave PAW DFT, with one adsorbate in a periodic slab's cell. A learned potential proposed the poses, r²SCAN+rVV10 relaxed the best, and the other functionals took its lowest structure, which they relaxed again on metals and left as it was elsewhere, so another form may be lower in them. Each value is for the lowest structure found in which the adsorbate stays whole, counted from the clean slab and the free adsorbate, and is negative for binding. A member that reacted in every start, or in effect in its lowest structure, is missing. Reactions weren't searched for and no barrier was calculated, so a member with no remark on a lower product may be only metastable too. Members can also differ in their cell, as each one's coverage shows, and unlike surfaces in their slab's thickness and in how fully they're ended."], "members": [{"member": "H2O", "note": "0.5 per nm²; O bonded to the surface's Y at 2.46 Å, hydrogen-bonded; the search also met a lower product of a reaction, at -2.46 eV in r²SCAN+rVV10", "r²SCAN+rVV10": -1.03, "rev-vdW-DF2": -0.93, "RPBE-D3": -0.81, "HSE06-D3": -0.99, "ωB97M-V": -0.99}, {"member": "H2O2", "note": "0.5 per nm²; O bonded to the surface's Y at 2.42 Å, hydrogen-bonded; the search also met a lower product of a reaction, at -2.91 eV in r²SCAN+rVV10", "r²SCAN+rVV10": -1.37, "rev-vdW-DF2": -1.25, "RPBE-D3": -1.11, "HSE06-D3": -1.34, "ωB97M-V": -1.32}, {"member": "O2", "note": "0.5 per nm²; O bonded to the surface's Y at 2.71 Å; its class is unchecked against measurements", "r²SCAN+rVV10": -0.34, "rev-vdW-DF2": -0.35, "RPBE-D3": -0.18, "HSE06-D3": -0.1, "ωB97M-V": -0.12}, {"member": "O3", "note": "0.5 per nm²; O bonded to the surface's Y at 2.44 Å; its own record has a doubt", "r²SCAN+rVV10": -1.96, "rev-vdW-DF2": -1.59, "RPBE-D3": -1.29, "HSE06-D3": -1.76}, {"member": "N2O", "note": "0.5 per nm²; O bonded to the surface's Y at 2.82 Å", "r²SCAN+rVV10": -0.54, "rev-vdW-DF2": -0.44, "RPBE-D3": -0.38, "HSE06-D3": -0.53, "ωB97M-V": -0.64}, {"member": "CO2", "note": "0.5 per nm²; O bonded to the surface's Y at 2.36 Å", "r²SCAN+rVV10": -1.71, "rev-vdW-DF2": -1.44, "RPBE-D3": -1.06, "HSE06-D3": -1.8, "ωB97M-V": -1.75}], "agreement": {"margin": 0.05, "all methods": {"on_each_member's_sign": {"agree": 6, "disagree": 0}, "on_each_pair's_order": {"agree": 13, "disagree": 0, "too_close_to_tell": 2}}, "rev-vdW-DF2 against r²SCAN+rVV10": {"on_each_member's_sign": {"agree": 6, "disagree": 0}, "on_each_pair's_order": {"agree": 15, "disagree": 0}, "mean_difference": 0.158, "mean_absolute_difference_as_percent_of_the_mean_size": 14.0, "mean_absolute_difference_in_changes_between_members_as_percent_of_their_mean_size": 20.3}, "RPBE-D3 against r²SCAN+rVV10": {"on_each_member's_sign": {"agree": 6, "disagree": 0}, "on_each_pair's_order": {"agree": 14, "disagree": 0, "too_close_to_tell": 1}, "mean_difference": 0.353, "mean_absolute_difference_as_percent_of_the_mean_size": 30.5, "mean_absolute_difference_in_changes_between_members_as_percent_of_their_mean_size": 34.0}, "HSE06-D3 against r²SCAN+rVV10": {"on_each_member's_sign": {"agree": 6, "disagree": 0}, "on_each_pair's_order": {"agree": 14, "disagree": 0, "too_close_to_tell": 1}, "mean_difference": 0.0717, "mean_absolute_difference_as_percent_of_the_mean_size": 8.8, "mean_absolute_difference_in_changes_between_members_as_percent_of_their_mean_size": 18.7}, "ωB97M-V against r²SCAN+rVV10": {"on_each_member's_sign": {"agree": 5, "disagree": 0}, "on_each_pair's_order": {"agree": 10, "disagree": 0}, "mean_difference": 0.034, "mean_absolute_difference_as_percent_of_the_mean_size": 9.0, "mean_absolute_difference_in_changes_between_members_as_percent_of_their_mean_size": 20.4}}}]}